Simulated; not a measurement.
{"property": "nucleation of a metal on a surface: a small cluster, flat against heaped", "metal": "Bi", "atoms": 2, "substrate": "Al(111)", "series": ["Bi clusters on Al(111), by the number of atoms", "Clusters of 2 atoms on Al(111), by the metal", "Clusters of 2 Bi atoms, by the substrate"], "slab": "The slab was cut from the bulk crystal, and its lowest 32 atoms are held. Its cell has 64 atoms.", "method": "Plane-wave PAW DFT in our DFT code, with a dipole correction, a 3×3 k-mesh and 0.15 eV of Gaussian smearing, from which the energies are extrapolated to none. r²SCAN+rVV10 (cutoff 450 eV) chose the structures. RPBE (420 eV) and PBEsol (420 eV) relaxed those again wherever they give a value, with no wider search. Each of these has its own lattice constant. In our DFT code each final energy had a search for lower electronic states with collinear spins, which doesn't try every magnetic order. There is no spin–orbit, zero-point or thermal term, and no vibrations were calculated. The free atom is in each method's lowest state, which needn't be the real atom's.", "search": "The learned potentials PET-MAD-S v1.6.0 and PET-OMat-S v1.0.0 (with D3) relaxed 200 random, grown and altered starts, and any that split or came within 4.3 Å of its periodic image was dropped. r²SCAN+rVV10 at 450 eV on a 2×2 k-mesh shifted off Γ began to relax 4 of their low structures, and went on with 2, of which 1 had the full settings. A potential also chose some of the relaxations' steps, but every structure here ends on DFT's own forces (at most 0.06 eV/Å, or 0.08 in the other relaxed methods).", "definitions": "A cluster is heaped if an atom sits on top of others, or stands over 1.2 Å above one and clearly further from the slab, so an upright one counts. Any other is called flat, and can be tilted, puckered or even three-dimensional. Either may be a saddle. One under which a bond of the slab has parted counts apart, as reacted. Reactions, alloying and defects weren't searched for. But for their difference, the energies are of the lower of flat and heaped, and a positive binding is a gain.", "known_errors": "This method missed our own marks against measurements. In r²SCAN+rVV10, dimers' binding on metals had a median error of 47% (0.09 eV; always guessing the measured median gives 34%), too strong in 6 of 14, with the right sign in 10 of 11 changes over 0.1 eV. Lone atoms' binding, nearly all on metals, had a median error of 26% (0.53 eV; always guessing the measured median gives 15%), too strong in 21 of 26, with the right sign in 48 of 62 changes over 0.1 eV. Whether the flat cluster of six is the lower gave the observed wetting in 50 of 59 pairs, and wrongly said 'wets' in 9 and 'does not wet' in 0, while guessing that metals alone are wetted gets 50. No nitride, silica or passivated face was among these. A search of twice the effort from another seed, on 25 random pairs of this sort, ended over 0.1 eV lower for 8 of 129 structures and as much higher for 1 (by at most 1.2 eV, or 11% of that one's binding against free atoms). It found 6 forms that the first hadn't, and missed 3. With a denser mesh (and a metal one layer thicker) or a wider sheet, the binding per atom of 12 clusters of four against free atoms moved by at most 0.09 eV (2%). Heaped less flat moved by at most 0.11 eV (10% of its mean size), but for one case whose new search missed the lowest heap, by 2.0 eV.", "energies_eV": {"binding per atom, against lone adatoms": {"r²SCAN+rVV10": -0.1, "RPBE": -0.11, "PBEsol": -0.07}, "binding of the last atom, against a lone adatom": {"r²SCAN+rVV10": -0.19, "RPBE": -0.23, "PBEsol": -0.14}, "binding per atom, against free atoms": {"r²SCAN+rVV10": 2.75, "RPBE": 2.41, "PBEsol": 3.17}}, "agreement_on_the_sign": {"binding per atom, against lone adatoms": "all 3 methods agree"}, "forms_not_found": {"heaped": "The potentials' search gave no heaped structure, so DFT tried none."}, "structures_in_r²SCAN+rVV10": {"surface_cell_ang": [[11.28, 0.0], [5.64, 9.77]], "flat": {"shape": "a line", "raised_atoms": 0, "distances_between_neighbours_ang": [3.16], "each_atom's_nearest_in_the_slab_ang": ["Al 2.79, Al 2.86, Al 2.97", "Al 2.79, Al 2.85, Al 2.98"], "heights_over_the_clean_slab's_highest_atom_but_H_ang": [2.35, 2.35], "largest_move_of_a_slab_atom_but_H_ang": 0.13, "atoms'_Hirshfeld_moments_muB": [0.0, 0.0], "moment_of_the_cell_muB": 0.0, "work_function_eV": 4.1, "binding_within_the_cluster_lifted_off_and_frozen_eV": 1.62, "binding_of_that_frozen_cluster_to_the_slab_eV": 3.88, "distance_to_its_periodic_image_ang": 8.1, "atoms_from_its_middle_ang": ["Bi -0.80 -1.36 0.00", "Bi 0.80 1.36 0.00"], "nearest_slab_atoms_ang": ["Al 2.05 0.45 -2.31", "Al 0.63 -2.01 -2.31", "Al 0.49 3.01 -2.31", "Al -2.38 -1.95 -2.31", "Al -0.93 0.53 -2.28"]}}, "lone_adatom": {"binding_against_the_free_atom_eV": {"r²SCAN+rVV10": 2.85, "RPBE": 2.52, "PBEsol": 3.24}, "in_r²SCAN+rVV10": {"each_atom's_nearest_in_the_slab_ang": ["Al 2.78, Al 2.78, Al 2.78"], "heights_over_the_clean_slab's_highest_atom_but_H_ang": [2.23], "largest_move_of_a_slab_atom_but_H_ang": 0.12, "atoms'_Hirshfeld_moments_muB": [0.0], "moment_of_the_cell_muB": 0.0, "work_function_eV": 4.19}}, "free_atom's_unpaired_electrons": {"r²SCAN+rVV10": 3.0, "RPBE": 3.0, "PBEsol": 3.0, "r²SCAN+rVV10 in VASP": 3.0}, "clean_slab_in_r²SCAN+rVV10": {"work_function_eV": 4.14}, "run_times": ["search for a cluster's structures on the learned potential PET-MAD-S v1.6.0, 2 runs (65 to 66 atoms): 77 to 392 s each on 8 vCPUs (AMD EPYC, Intel Xeon).", "search for a cluster's structures on the learned potential PET-OMat-S v1.0.0, 2 runs (65 to 66 atoms): 40 to 115 s each on 8 vCPUs (Intel Xeon).", "r²SCAN+rVV10 points of a first look at a cluster (first steps chosen on PET-MAD-S v1.6.0, corrected to them), in our DFT code, 4 runs (65 to 66 atoms): 32 to 85 s each on 8 vCPUs (AMD EPYC, AMD EPYC 9755).", "r²SCAN+rVV10 points of a first look at a cluster (first steps chosen on PET-OMat-S v1.0.0, corrected to them), in our DFT code, 5 runs (65 to 66 atoms): 33 to 45 s each on 8 vCPUs (AMD EPYC, AMD EPYC 9755).", "r²SCAN+rVV10 points that relax a cluster (first steps chosen on PET-OMat-S v1.0.0, corrected to them), in our DFT code, 2 runs (65 to 66 atoms): 57 s each on 8 vCPUs (AMD EPYC, Intel Xeon).", "r²SCAN+rVV10 points that relax a cluster, with the search for lower states (first steps chosen on PET-MAD-S v1.6.0, corrected to them), in our DFT code (66 atoms): 162 s on 16 vCPUs (Intel Xeon).", "RPBE points that relax a cluster, with the search for lower states (first steps chosen on PET-MAD-S v1.6.0, corrected to them), in our DFT code (66 atoms): 148 s on 16 vCPUs (Intel Xeon).", "PBEsol points that relax a cluster, with the search for lower states (first steps chosen on PET-MAD-S v1.6.0, corrected to them), in our DFT code (66 atoms): 147 s on 16 vCPUs (Intel Xeon).", "r²SCAN+rVV10 single points of a cluster lifted off its slab, with the search for lower states, in our DFT code (2 atoms): 102 s on 8 vCPUs (Intel Xeon).", "r²SCAN+rVV10 relaxation of a bulk metal in our DFT code (1 atoms): 7 s on 8 vCPUs (AMD EPYC).", "r²SCAN+rVV10 relaxation of a clean slab in our DFT code (64 atoms): 83 s on 16 vCPUs (AMD EPYC).", "test of whether clusters break a slab's bonds, on the learned potential PET-MAD-S v1.6.0 (68 atoms): 108 s on 4 vCPUs (Intel Xeon).", "test of whether clusters break a slab's bonds, on the learned potential PET-OMat-S v1.0.0 (68 atoms): 63 s on 4 vCPUs (Intel Xeon).", "r²SCAN+rVV10 points that relax a cluster, with the search for lower states (first steps chosen on PET-OMat-S v1.0.0, corrected to them), in our DFT code (65 atoms): 133 s on 16 vCPUs (AMD EPYC).", "RPBE relaxation of a bulk metal in our DFT code (1 atoms): 6 s on 8 vCPUs (AMD EPYC).", "RPBE relaxation of a clean slab in our DFT code, 2 runs (64 atoms): 8 to 51 s each on 16 vCPUs (AMD EPYC).", "RPBE points that relax a cluster, with the search for lower states (first steps chosen on PET-OMat-S v1.0.0, corrected to them), in our DFT code (65 atoms): 92 s on 16 vCPUs (Intel Xeon).", "PBEsol relaxation of a bulk metal in our DFT code (1 atoms): 5 s on 8 vCPUs (AMD EPYC).", "PBEsol relaxation of a clean slab in our DFT code, 2 runs (64 atoms): 7 to 42 s each on 16 vCPUs (AMD EPYC).", "PBEsol points that relax a cluster, with the search for lower states (first steps chosen on PET-OMat-S v1.0.0, corrected to them), in our DFT code (65 atoms): 87 s on 16 vCPUs (Intel Xeon).", "r²SCAN+rVV10 single point of a clean slab, with the search for lower states, in our DFT code (64 atoms): 96 s on 16 vCPUs (AMD EPYC).", "r²SCAN+rVV10 states of a free atom in our DFT code (1 atoms): 44 s on 8 vCPUs (AMD EPYC).", "RPBE single point of a clean slab, with the search for lower states, in our DFT code (64 atoms): 65 s on 16 vCPUs (AMD EPYC).", "RPBE states of a free atom in our DFT code (1 atoms): 14 s on 8 vCPUs (AMD EPYC).", "PBEsol single point of a clean slab, with the search for lower states, in our DFT code (64 atoms): 65 s on 16 vCPUs (AMD EPYC).", "PBEsol states of a free atom in our DFT code (1 atoms): 13 s on 8 vCPUs (AMD EPYC)."]}